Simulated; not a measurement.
{"material": "Pa-3 PtAs₂(100) on P4mm PbTiO₃(210)", "family": "junctions of semiconductors and insulators", "design": {"substrate": "PbTiO3", "film": "PtAs2", "fit": 1}, "method": "One abrupt interface between two stoichiometric slabs in vacuum, at 0 K, with the film strained to the substrate. Indices are on the axes of each space group's standard setting. Each crystal was relaxed beforehand in r²SCAN+rVV10 in VASP. The learned potential PET-MAD ranked its faces and endings, and with D3 chose the arrangement, and but for magnetic metals and some other magnets set the film's thinning and inner displacements and each slab's far face, which DFT holds as they are. r²SCAN+rVV10 in our DFT code (PAW, 480 eV, dipole correction) relaxed up to 6 Å on each side of the interface, and the same atoms of each slab alone, for up to three pairs of endings. The values are those of the pair with the highest work of separation less the cost of its two cuts, which is the potential's less what the bare slabs gain in DFT. Band edges are those of the unstrained bulk crystals in HSE06, plus any spin–orbit shift, lined up by the atoms' potentials in each slab's middle, and followed to the interface along any field there. The spin–orbit shifts of PbTiO₃ are HSE06's own, on that build. They're how far the whole zone's edges move, against the mean potential, when the coupling is turned on. The spin–orbit shifts of PtAs₂ are from r²SCAN in VASP.", "check_against_measurements": {"summary": "The valence offsets were compared with published measurements on 103 pairs, whatever face was measured, and the conduction offsets on 40, many of them derived from measured gaps. They were 0.91 and 0.93 eV off (root mean square). Half of the valence offsets were within 0.38 eV, but 19 missed by over 1 eV, and the worst by 3.9 eV. Sorted afterwards, those with a face that is said to be made neutral by a partly filled plane, or with a warning of a field, did no better than predicting no change, and those with a gap of over 6 eV were about 1.2 eV off. The work and the dipole are unchecked. About a fifth of the library was added after this comparison: most of its magnets, ordered alloys and semimetals, every crystal of over 24 atoms, and those with Pr, Nd or a noble gas.", "properties": {"valence offset": {"bar": "missed, with a mean error in a change of 0.92 eV, against a bar of 0.35 and 1.76 for predicting no change", "least_change_taken_as_resolved": "0.95 eV"}, "conduction offset": {"bar": "missed, with a mean error in a change of 0.70 eV, against a bar of 0.35 and 1.42 for predicting no change", "least_change_taken_as_resolved": "0.95 eV"}}}, "warnings": ["Nothing tests how far the two crystals would react in time, or whether this interface could be grown. Other faces, endings or oxygen contents can give very different values."], "caution": "Some of these results are doubtful; see the notes after them.", "substrate": {"formula": "PbTiO3", "space_group": "P4mm", "lattice_lengths_A": [3.895, 3.895, 4.133], "face": "(210)", "cells_in_the_ending": 1, "outer_planes_before_relaxing": "TiO₂, PbO at 0.9 Å, TiO₂ at 1.7 Å, PbO at 2.6 Å", "on_the_relaxed_bare_face": "each element's outermost atom lies at a depth of 0.0 Å for O, 0.6 Å for Ti and 1.2 Å for Pb", "hse06_gap_eV": 2.84, "r2scan_rvv10_gap_without_spin_orbit_coupling_eV": 2.0, "spin_orbit_coupling_included": true, "bare_ionisation_energy_eV": null, "bare_electron_affinity_eV": null}, "film": {"formula": "PtAs2", "space_group": "Pa-3", "lattice_lengths_A": [5.996, 5.996, 5.996], "face": "(100)", "cells_in_the_ending": 1, "outer_planes_before_relaxing": "As₂, Pt₂ at 0.7 Å, As₂ at 1.4 Å, As₂ at 3.0 Å", "on_the_relaxed_bare_face": "each element's outermost atom lies at a depth of 0.0 Å for As and 0.8 Å for Pt", "note": "The lattice lengths are the unstrained crystal's, and the bare levels the strained film's.", "hse06_gap_eV": 0.64, "r2scan_rvv10_gap_without_spin_orbit_coupling_eV": 0.44, "spin_orbit_coupling_included": true, "bare_ionisation_energy_eV": 5.53, "bare_electron_affinity_eV": 4.89}, "fit": "2 cells of PtAs₂(100) on 2 of PbTiO₃(210), with [01-1] along [001], in 72.0 Å² and 206 atoms; the film is strained by +2.7% and −2.5% in the plane and +0.3% along its normal", "values": {"valence_offset_eV": 1.63, "conduction_offset_eV": -0.57, "work_of_separation_J_per_m2": null, "shortest_distance_across_A": 1.81, "interface_dipole_eV": null, "alignment": "straddling (type I), with the lower conduction edge in PtAs₂ and the higher valence edge in PtAs₂"}, "standard_errors": {}, "definitions": {"valence_offset_eV": "The film's valence edge less the substrate's.", "conduction_offset_eV": "The film's conduction edge less the substrate's.", "work_of_separation_J_per_m2": "The energy to part the interface into two relaxed slabs, with the film still strained.", "shortest_distance_across_A": "The shortest distance between an atom of the substrate and one of the film.", "interface_dipole_eV": "How far joining raises the film's levels against the substrate's, from where a common vacuum level puts them."}, "search": ["PbTiO₃ ends, before relaxing and in one cell of its face, in TiO₂, PbO at 0.9 Å, TiO₂ at 1.7 Å, PbO at 2.6 Å", "PtAs₂ ends, before relaxing and in one cell of its face, in As₂, Pt₂ at 0.7 Å, As₂ at 1.4 Å, As₂ at 3.0 Å"], "other_endings": null, "bonding": "shortest distance across 1.81 Å (As–O, the film's atom first); contacts within 1.17 times their covalent radii and 0.7 Å of both atoms' shortest: As–O 2.8 per nm² at 1.81 Å, As–Ti 2.8 per nm² at 2.52–2.59 Å, Pt–Pb 1.4 per nm² at 2.97 Å", "structure": {"cell_A": [[8.266, 0.0, 0.0], [0.0, 8.71, 0.0], [0.0, 0.0, 56.0]], "symbols": "Pb O Ti O O Pb O Ti O O Pb O Ti O O Pb O Ti O O Pb O Ti O O Pb O Ti O O Pb O Ti O O Pb O Ti O O Pb O Ti O O Pb O Ti O O Pb O Ti O O Pb O Ti O O Pb O Ti O O Pb O Ti O O Pb O Ti O O Pb O Ti O O Pb O Ti O O Pb O Ti O O Pb O Ti O O Pb O Ti O O Pb O Ti O O Pb O Ti O O As As Pt Pt As As As As Pt Pt As As As As Pt Pt As As As As Pt Pt As As As As Pt Pt As As As As Pt Pt As As As As Pt Pt As As As As Pt Pt As As As As Pt Pt As As As As Pt Pt As As As As Pt Pt As As As As Pt Pt As As As As Pt Pt As As As As Pt Pt As As As As Pt Pt As As As As Pt Pt As As", "substrate_atoms": 110, "positions_from_the_learned_potential_A": [[0.23, 5.2, 7.16], [2.49, 1.32, 6.76], [2.19, 2.6, 7.92], [0.37, 2.9, 7.8], [2.54, 7.06, 7.77], [8.12, 0.12, 7.95], [2.48, 4.51, 8.27], [2.27, 6.26, 9.38], [0.43, 6.03, 9.34], [2.52, 1.75, 9.51], [0.05, 3.52, 10.49], [2.51, 7.82, 10.41], [2.2, 0.83, 11.21], [0.45, 0.87, 11.26], [2.56, 5.17, 11.18], [0.02, 6.97, 12.08], [2.54, 2.61, 12.08], [2.23, 4.36, 12.95], [0.44, 4.36, 12.95], [2.54, 8.71, 12.95], [0.02, 1.74, 13.82], [2.54, 6.1, 13.82], [2.23, 7.84, 14.69], [0.44, 7.84, 14.69], [2.54, 3.48, 14.69], [0.02, 5.23, 15.56], [2.54, 0.87, 15.56], [2.23, 2.61, 16.43], [0.44, 2.61, 16.43], [2.54, 6.97, 16.43], [0.02, 0.0, 17.31], [2.54, 4.36, 17.31], [2.23, 6.1, 18.18], [0.44, 6.1, 18.18], [2.54, 1.74, 18.18], [0.02, 3.48, 19.05], [2.54, 7.84, 19.05], [2.23, 0.87, 19.92], [0.44, 0.87, 19.92], [2.54, 5.23, 19.92], [0.02, 6.93, 20.8], [2.53, 2.6, 20.85], [2.27, 4.39, 21.68], [0.49, 4.39, 21.67], [2.55, 8.68, 21.61], [0.06, 1.64, 22.39], [2.54, 6.13, 22.55], [2.16, 7.81, 23.38], [0.41, 7.77, 23.3], [2.46, 3.71, 23.52], [0.13, 5.18, 24.29], [2.43, 0.9, 24.05], [2.13, 2.48, 24.83], [0.38, 2.64, 25.09], [2.4, 7.18, 25.24], [4.36, 5.2, 7.16], [6.62, 1.32, 6.76], [6.32, 2.6, 7.92], [4.5, 2.9, 7.8], [6.67, 7.06, 7.77], [3.99, 0.12, 7.95], [6.61, 4.51, 8.27], [6.4, 6.26, 9.38], [4.56, 6.03, 9.34], [6.65, 1.75, 9.51], [4.18, 3.52, 10.49], [6.64, 7.82, 10.41], [6.34, 0.83, 11.21], [4.58, 0.87, 11.26], [6.69, 5.17, 11.18], [4.15, 6.97, 12.08], [6.68, 2.61, 12.08], [6.36, 4.36, 12.95], [4.58, 4.36, 12.95], [6.68, 8.71, 12.95], [4.15, 1.74, 13.82], [6.68, 6.1, 13.82], [6.36, 7.84, 14.69], [4.58, 7.84, 14.69], [6.68, 3.48, 14.69], [4.15, 5.23, 15.56], [6.68, 0.87, 15.56], [6.36, 2.61, 16.43], [4.58, 2.61, 16.43], [6.68, 6.97, 16.43], [4.15, 0.0, 17.31], [6.68, 4.36, 17.31], [6.36, 6.1, 18.18], [4.58, 6.1, 18.18], [6.68, 1.74, 18.18], [4.15, 3.48, 19.05], [6.68, 7.84, 19.05], [6.36, 0.87, 19.92], [4.58, 0.87, 19.92], [6.68, 5.23, 19.92], [4.14, 6.97, 20.83], [6.69, 2.61, 20.8], [6.33, 4.39, 21.65], [4.57, 4.34, 21.65], [6.67, 8.7, 21.65], [4.21, 1.62, 22.48], [6.69, 6.07, 22.54], [6.38, 7.81, 23.44], [4.61, 7.8, 23.39], [6.74, 3.55, 23.4], [4.25, 5.51, 24.79], [6.71, 0.76, 24.26], [6.38, 2.46, 24.84], [4.63, 2.57, 24.81], [6.64, 6.81, 25.18], [0.1, 1.7, 49.24], [5.31, 0.61, 49.22], [2.17, 7.08, 48.44], [6.23, 7.17, 48.44], [0.08, 8.33, 47.98], [3.22, 0.6, 47.99], [1.12, 2.76, 46.23], [6.24, 1.76, 46.23], [0.04, 4.93, 45.58], [0.05, 0.57, 45.58], [7.25, 7.11, 44.89], [2.12, 8.12, 44.88], [0.06, 1.56, 43.29], [5.15, 0.58, 43.28], [2.12, 7.12, 42.58], [6.25, 7.12, 42.58], [0.05, 8.32, 41.87], [3.21, 0.6, 41.88], [1.15, 2.78, 40.27], [6.24, 1.79, 40.28], [0.05, 4.94, 39.57], [0.05, 0.59, 39.57], [7.22, 7.11, 38.87], [2.13, 8.1, 38.86], [0.06, 1.56, 37.28], [5.15, 0.58, 37.26], [2.12, 7.12, 36.57], [6.25, 7.12, 36.57], [0.05, 8.32, 35.86], [3.21, 0.6, 35.86], [1.15, 2.78, 34.26], [6.24, 1.79, 34.27], [0.05, 4.94, 33.56], [0.05, 0.59, 33.56], [7.22, 7.11, 32.86], [2.13, 8.1, 32.85], [0.04, 1.56, 31.25], [5.17, 0.58, 31.25], [2.12, 7.12, 30.54], [6.25, 7.12, 30.53], [0.05, 8.3, 29.83], [3.18, 0.59, 29.9], [1.09, 2.79, 28.25], [6.28, 1.77, 28.18], [0.05, 5.01, 27.66], [0.08, 0.58, 27.53], [7.29, 7.14, 26.87], [2.21, 8.13, 26.83], [4.23, 6.06, 49.24], [1.17, 4.97, 49.22], [6.31, 2.72, 48.44], [2.09, 2.82, 48.44], [4.21, 3.97, 47.98], [7.35, 4.96, 47.99], [5.26, 7.11, 46.23], [2.11, 6.11, 46.23], [4.17, 0.58, 45.58], [4.18, 4.92, 45.58], [3.11, 2.75, 44.89], [6.25, 3.76, 44.88], [4.2, 5.92, 43.29], [1.02, 4.93, 43.28], [6.25, 2.76, 42.58], [2.12, 2.77, 42.58], [4.18, 3.96, 41.87], [7.35, 4.95, 41.88], [5.29, 7.13, 40.27], [2.11, 6.15, 40.28], [4.19, 0.59, 39.57], [4.18, 4.94, 39.57], [3.09, 2.76, 38.87], [6.26, 3.74, 38.86], [4.2, 5.92, 37.28], [1.02, 4.93, 37.26], [6.25, 2.76, 36.57], [2.12, 2.77, 36.57], [4.18, 3.96, 35.86], [7.35, 4.95, 35.86], [5.29, 7.13, 34.26], [2.11, 6.15, 34.27], [4.19, 0.59, 33.56], [4.18, 4.94, 33.56], [3.09, 2.76, 32.86], [6.26, 3.74, 32.85], [4.19, 5.94, 31.27], [1.04, 4.94, 31.26], [6.25, 2.74, 30.56], [2.09, 2.76, 30.58], [4.17, 3.94, 29.94], [7.32, 4.94, 29.93], [5.25, 7.15, 28.17], [2.14, 6.12, 28.2], [4.19, 0.62, 27.66], [4.22, 4.96, 27.66], [3.16, 2.8, 27.09], [6.31, 3.9, 26.96]], "relaxed_positions_A": [[0.23, 5.2, 7.16], [2.49, 1.32, 6.76], [2.19, 2.6, 7.92], [0.37, 2.9, 7.8], [2.54, 7.06, 7.77], [8.12, 0.12, 7.95], [2.48, 4.51, 8.27], [2.27, 6.26, 9.38], [0.43, 6.03, 9.34], [2.52, 1.75, 9.51], [0.05, 3.52, 10.49], [2.51, 7.82, 10.41], [2.2, 0.83, 11.21], [0.45, 0.87, 11.26], [2.56, 5.17, 11.18], [0.02, 6.97, 12.08], [2.54, 2.61, 12.08], [2.23, 4.36, 12.95], [0.44, 4.36, 12.95], [2.54, 8.71, 12.95], [0.02, 1.74, 13.82], [2.54, 6.1, 13.82], [2.23, 7.84, 14.69], [0.44, 7.84, 14.69], [2.54, 3.48, 14.69], [0.02, 5.23, 15.56], [2.54, 0.87, 15.56], [2.23, 2.61, 16.43], [0.44, 2.61, 16.43], [2.54, 6.97, 16.43], [0.02, 0.0, 17.31], [2.54, 4.36, 17.31], [2.23, 6.1, 18.18], [0.44, 6.1, 18.18], [2.54, 1.74, 18.18], [0.02, 3.48, 19.05], [2.54, 7.84, 19.05], [2.23, 0.87, 19.92], [0.44, 0.87, 19.92], [2.54, 5.23, 19.92], [0.03, 6.96, 20.8], [2.51, 2.62, 20.86], [2.27, 4.39, 21.66], [0.49, 4.42, 21.67], [2.54, 8.69, 21.61], [0.08, 1.58, 22.38], [2.54, 6.14, 22.54], [2.21, 7.81, 23.41], [0.44, 7.79, 23.29], [2.42, 3.76, 23.58], [0.14, 5.28, 24.17], [2.45, 0.94, 24.04], [2.04, 2.48, 24.83], [0.3, 2.61, 25.12], [2.35, 7.25, 25.28], [4.36, 5.2, 7.16], [6.62, 1.32, 6.76], [6.32, 2.6, 7.92], [4.5, 2.9, 7.8], [6.67, 7.06, 7.77], [3.99, 0.12, 7.95], [6.61, 4.51, 8.27], [6.4, 6.26, 9.38], [4.56, 6.03, 9.34], [6.65, 1.75, 9.51], [4.18, 3.52, 10.49], [6.64, 7.82, 10.41], [6.34, 0.83, 11.21], [4.58, 0.87, 11.26], [6.69, 5.17, 11.18], [4.15, 6.97, 12.08], [6.68, 2.61, 12.08], [6.36, 4.36, 12.95], [4.58, 4.36, 12.95], [6.68, 8.71, 12.95], [4.15, 1.74, 13.82], [6.68, 6.1, 13.82], [6.36, 7.84, 14.69], [4.58, 7.84, 14.69], [6.68, 3.48, 14.69], [4.15, 5.23, 15.56], [6.68, 0.87, 15.56], [6.36, 2.61, 16.43], [4.58, 2.61, 16.43], [6.68, 6.97, 16.43], [4.15, 0.0, 17.31], [6.68, 4.36, 17.31], [6.36, 6.1, 18.18], [4.58, 6.1, 18.18], [6.68, 1.74, 18.18], [4.15, 3.48, 19.05], [6.68, 7.84, 19.05], [6.36, 0.87, 19.92], [4.58, 0.87, 19.92], [6.68, 5.23, 19.92], [4.15, 6.99, 20.84], [6.69, 2.61, 20.8], [6.33, 4.38, 21.63], [4.57, 4.33, 21.67], [6.66, 8.7, 21.65], [4.24, 1.63, 22.51], [6.69, 6.09, 22.54], [6.34, 7.8, 23.45], [4.58, 7.83, 23.37], [6.79, 3.59, 23.38], [4.24, 5.21, 24.74], [6.67, 0.79, 24.21], [6.45, 2.49, 24.8], [4.68, 2.72, 24.76], [6.69, 6.84, 25.2], [0.06, 1.64, 49.3], [5.26, 0.55, 49.28], [2.13, 7.02, 48.5], [6.18, 7.11, 48.5], [0.04, 8.27, 48.03], [3.17, 0.55, 48.05], [1.08, 2.7, 46.28], [6.2, 1.7, 46.29], [-0.01, 4.87, 45.64], [0.01, 0.51, 45.64], [7.2, 7.05, 44.95], [2.07, 8.06, 44.94], [0.02, 1.5, 43.35], [5.11, 0.52, 43.33], [2.08, 7.06, 42.64], [6.21, 7.06, 42.64], [0.0, 8.26, 41.93], [3.17, 0.54, 41.93], [1.11, 2.72, 40.33], [6.2, 1.73, 40.34], [0.01, 4.88, 39.63], [0.01, 0.53, 39.63], [7.18, 7.05, 38.93], [2.08, 8.04, 38.92], [0.02, 1.5, 37.33], [5.11, 0.52, 37.32], [2.08, 7.06, 36.62], [6.21, 7.06, 36.62], [0.0, 8.26, 35.91], [3.17, 0.54, 35.92], [1.11, 2.72, 34.32], [6.2, 1.73, 34.32], [0.01, 4.88, 33.61], [0.01, 0.53, 33.61], [7.18, 7.05, 32.91], [2.08, 8.04, 32.9], [-0.0, 1.5, 31.32], [5.11, 0.52, 31.3], [2.08, 7.05, 30.59], [6.2, 7.06, 30.58], [-0.01, 8.23, 29.9], [3.12, 0.53, 29.94], [1.09, 2.72, 28.32], [6.23, 1.74, 28.28], [0.04, 4.94, 27.72], [0.05, 0.54, 27.59], [7.27, 7.09, 26.9], [2.18, 8.1, 26.87], [4.19, 6.0, 49.3], [1.13, 4.91, 49.28], [6.26, 2.66, 48.5], [2.05, 2.76, 48.5], [4.17, 3.91, 48.03], [7.31, 4.9, 48.05], [5.21, 7.06, 46.28], [2.07, 6.05, 46.29], [4.13, 0.52, 45.64], [4.14, 4.87, 45.64], [3.07, 2.69, 44.95], [6.21, 3.7, 44.94], [4.15, 5.86, 43.35], [0.98, 4.87, 43.33], [6.21, 2.71, 42.64], [2.08, 2.71, 42.64], [4.14, 3.91, 41.93], [7.3, 4.89, 41.93], [5.24, 7.07, 40.33], [2.07, 6.09, 40.34], [4.14, 0.53, 39.63], [4.14, 4.89, 39.63], [3.05, 2.7, 38.93], [6.22, 3.68, 38.92], [4.15, 5.86, 37.33], [0.98, 4.87, 37.32], [6.21, 2.71, 36.62], [2.08, 2.71, 36.62], [4.14, 3.91, 35.91], [7.3, 4.89, 35.92], [5.24, 7.07, 34.32], [2.07, 6.09, 34.32], [4.14, 0.53, 33.61], [4.14, 4.89, 33.61], [3.05, 2.7, 32.91], [6.22, 3.68, 32.9], [4.15, 5.87, 31.32], [0.99, 4.89, 31.31], [6.19, 2.68, 30.64], [2.05, 2.7, 30.65], [4.12, 3.87, 29.97], [7.27, 4.87, 29.97], [5.22, 7.07, 28.19], [2.11, 6.08, 28.23], [4.17, 0.56, 27.68], [4.18, 4.9, 27.69], [3.13, 2.74, 27.08], [6.28, 3.83, 27.02]], "largest_force_eV_per_A": 0.076}, "notes_on_the_results": {"warnings": ["Alone, the slab of PtAs₂ has states deep in its gap, as a face that isn't fully reconstructed does. Its bare levels, the dipole and the work may therefore be far from a real surface's, and so may the line-up where the crystals hardly bond.", "The joined cell has next to no gap in r²SCAN, so the offsets depend on how the states there are filled.", "The comparison with measurements had no search of the whole zone, and took every spin–orbit shift from r²SCAN, so it doesn't test how the edges of PbTiO₃ and PtAs₂ are found here."], "why_null": "Values of bare_ionisation_energy_eV, bare_electron_affinity_eV, work_of_separation_J_per_m2, interface_dipole_eV and other_endings that aren't known to be sound are left out."}, "run_times": ["structure search with the learned potential PET-MAD and D3 (206 atoms): 487 s on 16 vCPUs (Intel Xeon).", "r²SCAN+rVV10 potentials and edges of a bulk crystal in our DFT code, 2 runs (5 to 12 atoms): 4 to 6 s each on 16 vCPUs (AMD EPYC).", "HSE06 band edges of a bulk crystal in our DFT code, 2 runs (5 to 12 atoms): 10 s each on 16 vCPUs (AMD EPYC).", "r²SCAN+rVV10 relaxation of a slab in our DFT code, 5 runs (96 to 206 atoms): 59 to 3,245 s each on 16 vCPUs (AMD EPYC).", "r²SCAN+rVV10 single point of a slab in our DFT code, 2 runs (206 atoms): 473 to 661 s each on 60 vCPUs (Intel Xeon).", "r²SCAN+rVV10 single point of a slab in our DFT code, 3 runs (96 to 110 atoms): 100 to 160 s each on 16 vCPUs (AMD EPYC, Intel Xeon).", "HSE06 band edges of PbTiO₃, at listed points and over the zone, in our DFT code (5 atoms): 12 s on 16 vCPUs (AMD EPYC).", "HSE06 band edges of PbTiO₃ over the zone, without and with spin–orbit coupling, each started from r²SCAN, in our DFT code (5 atoms): 39 s on 16 vCPUs (Intel Xeon).", "HSE06 band edges of PtAs₂, at listed points and over the zone, in our DFT code (12 atoms): 17 s on 16 vCPUs (AMD EPYC)."]}